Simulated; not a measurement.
{"formula": "Gd3Ni2Hg2", "space_group": "Cmmm", "property": "Bader charges", "method": {"name": "r²SCAN, with Bader's analysis of the density", "program": "our DFT code", "known_error": "In our tests on over 100 crystals, our DFT code's and VASP's mean charges of an element differed by 0.01 e in the median, and by about 0.3 e at most, in perchlorates, where our DFT code's match a calculation with all the electrons."}, "notes": ["A Bader charge is not an oxidation state: in a salt it's usually smaller, and in an alloy it also counts how the atoms share the space.", "Our own script averages the atoms' charges, and gives any maximum of the density on a bond between two like atoms of a non-metal or metalloid to those atoms.", "Electrons between the atoms, as in an electride, count as an atom's unless the density has a maximum there.", "The values leave out spin–orbit coupling.", "The remaining notes are on the crystal's structure and ground state.", "r²SCAN can choose the wrong magnetic order in a metal."], "caution": "The crystal's structure or ground state is in some doubt; see the notes after the results.", "structure": {"cell": {"a": 3.801, "b": 21.911, "c": 3.711}, "sites": [["Gd", "2a", 0, 0, 0], ["Gd", "4i", 0, 0.1742, 0], ["Ni", "4j", 0, 0.2816, 0.5], ["Hg", "4j", 0, 0.4123, 0.5]], "relaxed_in": "r²SCAN", "starting_structure": "a guess, made by putting other elements into another crystal's structure, and relaxing or resizing it with learned potentials"}, "values": {"mean_charges_e": {"Gd": 1.44, "Ni": -0.9, "Hg": -1.27}, "mean_basin_volumes_Å3": {"Gd": 18.8, "Ni": 17.5, "Hg": 31.5}}, "ground_state": {"method": "r²SCAN", "program": "our DFT code", "energy_above_hull_meV_per_atom": 12, "magnetic_order": "antiferromagnetic", "kind_of_order_is_decided_in_this_method": false}, "notes_on_the_results": {"notes": ["The remaining notes are on the crystal's structure and ground state.", "The magnetic order is undecided, since the lowest states are too close to rank with confidence."]}, "run_times": {"this_property": ["Our DFT code, r²SCAN single point with Bader charges (14 atoms, 320 k-points, spin-polarised): 2.3 min on 16 vCPUs (Intel Xeon)."]}}